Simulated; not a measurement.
{"material": "I4/mmm Ca₄Bi₂O(001) on F-43m AlAs(110)", "family": "junctions of semiconductors and insulators", "design": {"substrate": "AlAs", "film": "Ca4Bi2O", "fit": 1}, "method": "One abrupt interface between two stoichiometric slabs in vacuum, at 0 K, with the film strained to the substrate. Indices are on the axes of each space group's standard setting. Each crystal was relaxed beforehand in r²SCAN+rVV10 in VASP. The learned potential PET-MAD ranked its faces and endings, and with D3 chose the arrangement, and but for magnetic metals and some other magnets set the film's thinning and inner displacements and each slab's far face, which DFT holds as they are. r²SCAN+rVV10 in our DFT code (PAW, 480 eV, dipole correction) relaxed up to 6 Å on each side of the interface, and the same atoms of each slab alone, for up to three pairs of endings. The values are those of the pair with the highest work of separation less the cost of its two cuts, which is the potential's less what the bare slabs gain in DFT. Band edges are those of the unstrained bulk crystals in HSE06, plus any spin–orbit shift from r²SCAN in VASP, lined up by the atoms' potentials in each slab's middle, and followed to the interface along any field there.", "check_against_measurements": {"summary": "The valence offsets were compared with published measurements on 103 pairs, whatever face was measured, and the conduction offsets on 40, many of them derived from measured gaps. They were 0.91 and 0.93 eV off (root mean square). Half of the valence offsets were within 0.38 eV, but 19 missed by over 1 eV, and the worst by 3.9 eV. Sorted afterwards, those with a face that is said to be made neutral by a partly filled plane, or with a warning of a field, did no better than predicting no change, and those with a gap of over 6 eV were about 1.2 eV off. The work and the dipole are unchecked. About a fifth of the library was added after this comparison: most of its magnets, ordered alloys and semimetals, every crystal of over 24 atoms, and those with Pr, Nd or a noble gas.", "properties": {"valence offset": {"bar": "missed, with a mean error in a change of 0.92 eV, against a bar of 0.35 and 1.76 for predicting no change", "least_change_taken_as_resolved": "0.95 eV"}, "conduction offset": {"bar": "missed, with a mean error in a change of 0.70 eV, against a bar of 0.35 and 1.42 for predicting no change", "least_change_taken_as_resolved": "0.95 eV"}}}, "known_limit": "Our DFT code often warns that a k-mesh, which is shifted off Γ, lacks the crystal's symmetry. For 107 bulk crystals with that warning, the HSE06 gaps were within 0.1 eV of VASP's. Its effect on the slabs is untested.", "warnings": ["Nothing tests how far the two crystals would react in time, or whether this interface could be grown. Other faces, endings or oxygen contents can give very different values."], "caution": "Some of these results are doubtful; see the notes after them.", "substrate": {"formula": "AlAs", "space_group": "F-43m", "lattice_lengths_A": [5.667, 5.667, 5.667], "face": "(110)", "cells_in_the_ending": 1, "outer_planes_before_relaxing": "AlAs, AlAs at 2.0 Å", "on_the_relaxed_bare_face": "each element's outermost atom lies at a depth of 0.0 Å for As and 0.7 Å for Al", "hse06_gap_eV": 1.98, "r2scan_rvv10_gap_without_spin_orbit_coupling_eV": 1.76, "spin_orbit_coupling_included": true, "bare_ionisation_energy_eV": 5.74, "bare_electron_affinity_eV": 3.76}, "film": {"formula": "Ca4Bi2O", "space_group": "I4/mmm", "lattice_lengths_A": [4.722, 4.722, 16.466], "face": "(001)", "cells_in_the_ending": 1, "outer_planes_before_relaxing": "Ca, Bi at 0.4 Å, Ca₂O at 2.7 Å", "on_the_relaxed_bare_face": "each element's outermost atom lies at a depth of 0.0 Å for Ca, 0.2 Å for Bi and 2.5 Å for O", "note": "The lattice lengths are the unstrained crystal's, and the bare levels the strained film's.", "hse06_gap_eV": 0.92, "r2scan_rvv10_gap_without_spin_orbit_coupling_eV": 1.15, "spin_orbit_coupling_included": true, "bare_ionisation_energy_eV": 3.6, "bare_electron_affinity_eV": 2.68}, "fit": "6 cells of Ca₄Bi₂O(001) on 6 of AlAs(110), with [010] along [1-1-1], in 136.3 Å² and 234 atoms; the film is strained by +3.9% and −2.0% in the plane and −0.2% along its normal", "values": {"valence_offset_eV": 1.44, "conduction_offset_eV": 0.38, "work_of_separation_J_per_m2": 0.44, "shortest_distance_across_A": 2.88, "interface_dipole_eV": -0.71, "alignment": "staggered (type II), with the lower conduction edge in AlAs and the higher valence edge in Ca₄Bi₂O"}, "standard_errors": {}, "definitions": {"valence_offset_eV": "The film's valence edge less the substrate's.", "conduction_offset_eV": "The film's conduction edge less the substrate's.", "work_of_separation_J_per_m2": "The energy to part the interface into two relaxed slabs, with the film still strained.", "shortest_distance_across_A": "The shortest distance between an atom of the substrate and one of the film.", "interface_dipole_eV": "How far joining raises the film's levels against the substrate's, from where a common vacuum level puts them."}, "search": ["the learned potential PET-MAD, with D3's dispersion, relaxed 32 placings, and has a work of separation of 0.56 J/m² for this one", "AlAs ends, before relaxing and in one cell of its face, in AlAs, AlAs at 2.0 Å", "Ca₄Bi₂O ends, before relaxing and in one cell of its face, in Ca, Bi at 0.4 Å, Ca₂O at 2.7 Å"], "other_endings": [], "bonding": "shortest distance across 2.88 Å (Ca–As, the film's atom first); contacts within 1.17 times their covalent radii and 0.7 Å of both atoms' shortest: Ca–As 6.6 per nm² at 2.88–3.45 Å, Bi–Al 2.2 per nm² at 2.97–3.13 Å, Ca–Al 0.7 per nm² at 3.40 Å", "structure": {"cell_A": [[8.015, 5.667, 0.0], [-8.015, 11.334, 0.0], [0.0, 0.0, 53.76]], "symbols": "Al As Al As Al As Al As Al As Al As Al As Al As Al As Al As Al As Al As Al As Al As Al As Al As Al As Al As Al As Al As Al As Al As Al As Al As Al As Al As Al As Al As Al As Al As Al As Al As Al As Al As Al As Al As Al As Al As Al As Al As Al As Al As Al As Al As Al As Al As Al As Al As Al As Al As Al As Al As Al As Al As Ca Bi Ca Ca O Bi Ca Ca Bi Ca Ca O Bi Ca Ca Bi Ca Ca O Bi Ca Ca Bi Ca Ca O Bi Ca Ca Bi Ca Ca O Bi Ca Ca Bi Ca Ca O Bi Ca Ca Bi Ca Ca O Bi Ca Ca Bi Ca Ca O Bi Ca Ca Bi Ca Ca O Bi Ca Ca Bi Ca Ca O Bi Ca Ca Bi Ca Ca O Bi Ca Ca Bi Ca Ca O Bi Ca Ca Bi Ca Ca O Bi Ca Ca Bi Ca Ca O Bi Ca Ca Bi Ca Ca O Bi Ca Ca Bi Ca Ca O Bi Ca Ca Bi Ca Ca O Bi Ca Ca Bi Ca Ca O Bi Ca", "substrate_atoms": 108, "positions_from_the_learned_potential_A": [[4.0, 10.91, 7.41], [-2.01, 9.75, 6.73], [-2.0, 8.52, 8.85], [-4.01, 7.09, 8.97], [4.01, 11.32, 10.97], [-2.0, 9.89, 10.93], [-2.0, 8.5, 12.95], [-4.01, 7.08, 12.95], [-4.01, 5.67, 14.96], [-2.0, 9.92, 14.96], [-2.0, 8.5, 16.96], [-4.01, 7.08, 16.96], [4.01, 11.29, 18.88], [-1.99, 9.91, 18.97], [-1.94, 8.52, 20.98], [-3.99, 7.16, 20.8], [3.9, 10.92, 22.18], [-1.92, 9.93, 23.02], [-4.01, 10.91, 7.41], [-2.01, 15.41, 6.73], [-2.0, 14.18, 8.85], [-4.01, 12.76, 8.97], [-4.01, 11.32, 10.97], [-2.0, 15.56, 10.93], [-2.0, 14.17, 12.95], [-4.01, 12.75, 12.95], [-4.01, 11.33, 14.96], [-2.0, 15.58, 14.96], [-2.0, 14.17, 16.96], [-4.01, 12.75, 16.96], [-3.96, 11.36, 18.94], [-1.99, 15.58, 19.02], [-1.97, 14.32, 21.14], [-3.96, 12.85, 20.96], [-3.99, 10.92, 22.36], [6.04, 4.6, 23.22], [-0.0, 16.57, 7.41], [2.0, 4.08, 6.73], [2.0, 2.85, 8.85], [-0.0, 1.43, 8.97], [0.0, 16.99, 10.97], [2.0, 4.22, 10.93], [2.0, 2.83, 12.95], [0.0, 1.42, 12.95], [0.0, 0.0, 14.96], [2.0, 4.25, 14.96], [2.0, 2.83, 16.96], [0.0, 1.42, 16.96], [0.0, 0.01, 18.96], [1.97, 4.26, 18.93], [1.99, 2.86, 20.91], [0.03, 1.41, 21.03], [-7.61, 11.32, 23.01], [2.05, 4.11, 22.95], [-0.0, 5.24, 7.41], [2.0, 9.75, 6.73], [2.0, 8.52, 8.85], [-0.0, 7.09, 8.97], [0.0, 5.65, 10.97], [2.0, 9.89, 10.93], [2.0, 8.5, 12.95], [-0.0, 7.08, 12.95], [-0.0, 5.67, 14.96], [2.0, 9.92, 14.96], [2.0, 8.5, 16.96], [0.0, 7.08, 16.96], [-0.02, 5.7, 19.01], [1.96, 9.91, 18.98], [1.98, 8.45, 20.95], [-0.03, 7.01, 21.18], [-0.11, 5.22, 23.01], [2.01, 9.77, 23.01], [-0.0, 10.91, 7.41], [-6.01, 9.75, 6.73], [-6.01, 8.52, 8.85], [-0.0, 12.76, 8.97], [0.0, 11.32, 10.97], [-6.01, 9.89, 10.93], [-6.01, 8.5, 12.95], [-0.0, 12.75, 12.95], [-0.0, 11.33, 14.96], [-6.01, 9.92, 14.96], [-6.01, 8.5, 16.96], [0.0, 12.75, 16.96], [-0.03, 11.37, 18.98], [-5.99, 9.97, 18.92], [1.97, 14.15, 20.82], [-0.03, 12.81, 21.04], [0.12, 11.27, 22.94], [-5.91, 9.62, 22.92], [4.0, 5.24, 7.41], [-2.01, 4.08, 6.73], [-2.0, 2.85, 8.85], [4.01, 7.09, 8.97], [4.01, 5.65, 10.97], [-2.0, 4.22, 10.93], [6.01, 8.5, 12.95], [4.01, 7.08, 12.95], [4.01, 5.67, 14.96], [-2.0, 4.25, 14.96], [-2.0, 2.83, 16.96], [4.01, 7.08, 16.96], [3.99, 5.63, 18.93], [-1.99, 4.24, 18.94], [5.96, 8.41, 20.85], [3.96, 7.03, 20.93], [3.77, 5.85, 23.05], [-2.22, 4.0, 22.89], [-0.23, 7.86, 47.03], [3.1, 7.39, 46.9], [1.77, 9.28, 44.53], [1.1, 5.98, 44.51], [-0.23, 7.86, 44.58], [3.11, 7.39, 42.21], [-0.23, 7.87, 41.84], [3.11, 7.39, 38.98], [-0.23, 7.87, 38.61], [1.1, 5.98, 36.3], [1.77, 9.28, 36.3], [3.11, 7.4, 36.3], [-0.23, 7.87, 33.99], [3.11, 7.39, 33.62], [-0.23, 7.87, 30.76], [3.11, 7.39, 30.4], [1.75, 9.26, 28.09], [1.14, 6.04, 28.17], [-0.19, 7.91, 28.4], [3.24, 7.26, 25.63], [6.42, 7.47, 24.8], [2.44, 4.09, 47.03], [-2.24, 14.95, 46.9], [4.44, 5.51, 44.53], [-4.24, 13.53, 44.51], [2.44, 4.09, 44.58], [-2.24, 14.95, 42.21], [2.44, 4.09, 41.84], [-2.24, 14.95, 38.98], [2.44, 4.09, 38.61], [-4.24, 13.53, 36.3], [4.44, 5.51, 36.3], [-2.24, 14.95, 36.3], [2.44, 4.09, 33.99], [-2.24, 14.95, 33.62], [2.44, 4.09, 30.76], [-2.23, 14.95, 30.4], [4.51, 5.54, 28.12], [-4.28, 13.5, 28.17], [2.45, 4.07, 28.15], [-2.24, 14.85, 25.79], [1.18, 14.42, 25.57], [-2.9, 11.64, 47.03], [0.43, 11.17, 46.9], [-0.9, 13.06, 44.53], [-1.57, 9.76, 44.51], [-2.91, 11.64, 44.58], [0.44, 11.17, 42.21], [-2.9, 11.64, 41.84], [0.44, 11.17, 38.98], [-2.9, 11.64, 38.61], [-1.57, 9.76, 36.3], [-0.9, 13.06, 36.3], [0.44, 11.17, 36.3], [-2.9, 11.64, 33.99], [0.43, 11.17, 33.62], [-2.9, 11.64, 30.76], [0.44, 11.17, 30.4], [-0.87, 13.07, 28.15], [-1.58, 9.7, 28.13], [-2.95, 11.63, 28.0], [0.41, 11.27, 25.84], [3.83, 10.64, 25.48], [3.78, 10.7, 47.03], [-0.9, 4.56, 46.9], [-2.23, 6.45, 44.53], [5.11, 8.81, 44.51], [3.77, 10.7, 44.58], [-0.9, 4.56, 42.21], [3.77, 10.7, 41.84], [-0.9, 4.56, 38.98], [3.78, 10.7, 38.61], [5.11, 8.81, 36.3], [-2.24, 6.45, 36.3], [-0.9, 4.56, 36.3], [3.77, 10.7, 33.99], [-0.9, 4.56, 33.62], [3.78, 10.7, 30.76], [-0.9, 4.56, 30.4], [-2.17, 6.5, 28.14], [5.12, 8.79, 28.13], [3.75, 10.63, 28.02], [-0.72, 4.89, 25.88], [2.42, 4.03, 25.72], [6.45, 6.92, 47.03], [-6.25, 12.12, 46.9], [0.44, 2.67, 44.53], [-0.23, 16.37, 44.51], [6.44, 6.92, 44.58], [-6.24, 12.12, 42.21], [6.45, 6.92, 41.84], [-6.24, 12.12, 38.98], [6.45, 6.92, 38.61], [-0.23, 16.37, 36.3], [0.44, 2.67, 36.3], [-6.24, 12.12, 36.3], [6.45, 6.92, 33.99], [-6.24, 12.12, 33.62], [6.45, 6.92, 30.76], [-6.24, 12.12, 30.4], [0.37, 2.68, 28.15], [-0.26, 16.42, 28.06], [6.45, 6.94, 28.4], [-6.49, 12.15, 25.64], [-2.91, 11.49, 25.57], [1.1, 14.48, 47.03], [-3.57, 8.34, 46.9], [-4.91, 10.23, 44.53], [2.44, 12.59, 44.51], [1.1, 14.48, 44.58], [-3.57, 8.34, 42.21], [1.1, 14.48, 41.84], [-3.57, 8.34, 38.98], [1.1, 14.48, 38.61], [2.44, 12.59, 36.3], [-4.91, 10.23, 36.3], [-3.57, 8.34, 36.3], [1.1, 14.48, 33.99], [-3.57, 8.34, 33.62], [1.1, 14.48, 30.76], [-3.57, 8.34, 30.4], [-4.94, 10.18, 28.11], [2.48, 12.56, 28.14], [1.08, 14.47, 28.1], [-3.6, 8.24, 25.89], [-0.33, 8.15, 24.85]], "relaxed_positions_A": [[4.0, 10.91, 7.41], [-2.01, 9.75, 6.73], [-2.0, 8.52, 8.85], [-4.01, 7.09, 8.97], [4.01, 11.32, 10.97], [-2.0, 9.89, 10.93], [-2.0, 8.5, 12.95], [-4.01, 7.08, 12.95], [-4.01, 5.67, 14.96], [-2.0, 9.92, 14.96], [-2.0, 8.5, 16.96], [-4.01, 7.08, 16.96], [3.99, 11.3, 18.91], [-2.0, 9.89, 18.99], [-1.96, 8.52, 21.05], [-3.97, 7.09, 20.89], [3.97, 10.83, 22.31], [-1.99, 9.92, 23.1], [-4.01, 10.91, 7.41], [-2.01, 15.41, 6.73], [-2.0, 14.18, 8.85], [-4.01, 12.76, 8.97], [-4.01, 11.32, 10.97], [-2.0, 15.56, 10.93], [-2.0, 14.17, 12.95], [-4.01, 12.75, 12.95], [-4.01, 11.33, 14.96], [-2.0, 15.58, 14.96], [-2.0, 14.17, 16.96], [-4.01, 12.75, 16.96], [-3.98, 11.34, 18.96], [-2.0, 15.58, 18.95], [-1.93, 14.33, 21.07], [-3.94, 12.83, 20.96], [-4.08, 11.02, 22.55], [6.02, 4.37, 23.13], [-0.0, 16.57, 7.41], [2.0, 4.08, 6.73], [2.0, 2.85, 8.85], [-0.0, 1.43, 8.97], [0.0, 16.99, 10.97], [2.0, 4.22, 10.93], [2.0, 2.83, 12.95], [0.0, 1.42, 12.95], [0.0, 0.0, 14.96], [2.0, 4.25, 14.96], [2.0, 2.83, 16.96], [0.0, 1.42, 16.96], [0.0, 0.0, 18.94], [1.98, 4.27, 18.94], [2.06, 2.89, 20.95], [0.03, 1.53, 20.89], [-7.96, 10.95, 22.32], [2.09, 4.08, 23.04], [-0.0, 5.24, 7.41], [2.0, 9.75, 6.73], [2.0, 8.52, 8.85], [-0.0, 7.09, 8.97], [0.0, 5.65, 10.97], [2.0, 9.89, 10.93], [2.0, 8.5, 12.95], [0.0, 7.08, 12.95], [0.0, 5.67, 14.96], [2.0, 9.92, 14.96], [2.0, 8.5, 16.96], [0.0, 7.08, 16.96], [-0.02, 5.7, 19.05], [1.96, 9.89, 18.99], [1.97, 8.46, 21.01], [-0.04, 6.99, 21.24], [-0.09, 5.13, 23.12], [2.0, 9.75, 23.09], [-0.0, 10.91, 7.41], [-6.01, 9.75, 6.73], [-6.01, 8.52, 8.85], [-0.0, 12.76, 8.97], [0.0, 11.32, 10.97], [-6.01, 9.89, 10.93], [-6.01, 8.5, 12.95], [0.0, 12.75, 12.95], [0.0, 11.33, 14.96], [-6.01, 9.92, 14.96], [-6.01, 8.5, 16.96], [0.0, 12.75, 16.96], [-0.03, 11.35, 19.0], [-6.0, 9.92, 18.96], [1.99, 14.1, 20.91], [-0.03, 12.76, 21.05], [0.08, 11.24, 23.01], [-6.02, 9.69, 22.97], [4.0, 5.24, 7.41], [-2.01, 4.08, 6.73], [-2.0, 2.85, 8.85], [4.01, 7.09, 8.97], [4.01, 5.65, 10.97], [-2.0, 4.22, 10.93], [6.01, 8.5, 12.95], [4.01, 7.08, 12.95], [4.01, 5.67, 14.96], [-2.0, 4.25, 14.96], [-2.0, 2.83, 16.96], [4.01, 7.08, 16.96], [3.99, 5.64, 18.94], [-2.01, 4.25, 18.94], [5.9, 8.44, 20.89], [3.94, 7.02, 20.94], [3.88, 5.74, 23.05], [-2.17, 3.87, 23.06], [-0.15, 7.76, 47.27], [3.18, 7.29, 47.14], [1.85, 9.18, 44.77], [1.18, 5.87, 44.75], [-0.16, 7.76, 44.83], [3.19, 7.29, 42.45], [-0.15, 7.76, 42.08], [3.19, 7.29, 39.22], [-0.15, 7.76, 38.86], [1.18, 5.87, 36.55], [1.85, 9.18, 36.54], [3.19, 7.29, 36.54], [-0.15, 7.76, 34.23], [3.19, 7.29, 33.86], [-0.15, 7.76, 31.0], [3.19, 7.29, 30.64], [1.81, 9.16, 28.3], [1.22, 5.93, 28.35], [-0.11, 7.8, 28.63], [3.31, 7.17, 25.78], [6.54, 6.96, 25.1], [2.52, 3.98, 47.27], [-2.16, 14.85, 47.14], [4.52, 5.4, 44.77], [-4.16, 13.43, 44.75], [2.52, 3.98, 44.83], [-2.16, 14.85, 42.45], [2.52, 3.99, 42.08], [-2.16, 14.85, 39.22], [2.52, 3.98, 38.86], [-4.16, 13.43, 36.55], [4.52, 5.4, 36.54], [-2.16, 14.85, 36.54], [2.52, 3.99, 34.23], [-2.16, 14.85, 33.86], [2.52, 3.98, 31.0], [-2.16, 14.85, 30.64], [4.57, 5.41, 28.37], [-4.17, 13.42, 28.44], [2.51, 3.99, 28.41], [-2.19, 14.79, 26.22], [1.16, 14.44, 25.71], [-2.82, 11.54, 47.27], [0.51, 11.07, 47.14], [-0.82, 12.96, 44.77], [-1.49, 9.65, 44.75], [-2.83, 11.54, 44.83], [0.51, 11.07, 42.45], [-2.83, 11.54, 42.08], [0.52, 11.07, 39.22], [-2.82, 11.54, 38.86], [-1.49, 9.65, 36.55], [-0.82, 12.96, 36.54], [0.51, 11.07, 36.54], [-2.83, 11.54, 34.23], [0.51, 11.07, 33.86], [-2.82, 11.54, 31.0], [0.52, 11.07, 30.64], [-0.81, 12.99, 28.39], [-1.51, 9.61, 28.36], [-2.86, 11.5, 28.3], [0.45, 11.19, 25.98], [3.88, 10.52, 25.69], [3.86, 10.59, 47.27], [-0.82, 4.46, 47.14], [-2.15, 6.35, 44.77], [5.19, 8.71, 44.75], [3.85, 10.59, 44.83], [-0.82, 4.46, 42.45], [3.85, 10.6, 42.08], [-0.82, 4.46, 39.22], [3.86, 10.6, 38.86], [5.19, 8.71, 36.55], [-2.16, 6.35, 36.54], [-0.82, 4.46, 36.54], [3.85, 10.6, 34.23], [-0.82, 4.46, 33.86], [3.85, 10.6, 31.0], [-0.82, 4.46, 30.64], [-2.1, 6.39, 28.33], [5.2, 8.67, 28.32], [3.81, 10.51, 28.17], [-0.64, 4.73, 26.01], [2.58, 3.87, 25.87], [6.53, 6.82, 47.27], [-6.17, 12.01, 47.14], [0.52, 2.57, 44.77], [-0.15, 16.26, 44.75], [6.52, 6.82, 44.83], [-6.16, 12.01, 42.45], [6.52, 6.82, 42.08], [-6.16, 12.01, 39.22], [6.53, 6.82, 38.86], [-0.15, 16.26, 36.55], [0.51, 2.57, 36.54], [-6.16, 12.02, 36.54], [6.53, 6.82, 34.23], [-6.16, 12.01, 33.86], [6.53, 6.82, 31.0], [-6.16, 12.01, 30.64], [0.5, 2.57, 28.37], [-0.18, 16.31, 28.32], [6.54, 6.86, 28.61], [-6.22, 12.04, 25.98], [-2.85, 11.51, 25.87], [1.18, 14.37, 47.27], [-3.49, 8.23, 47.14], [-4.83, 10.13, 44.77], [2.52, 12.49, 44.75], [1.18, 14.37, 44.83], [-3.49, 8.24, 42.45], [1.18, 14.38, 42.08], [-3.49, 8.23, 39.22], [1.18, 14.37, 38.86], [2.52, 12.49, 36.55], [-4.83, 10.12, 36.54], [-3.49, 8.24, 36.54], [1.18, 14.38, 34.23], [-3.49, 8.24, 33.86], [1.18, 14.37, 31.0], [-3.49, 8.24, 30.64], [-4.87, 10.1, 28.34], [2.55, 12.48, 28.32], [1.18, 14.37, 28.34], [-3.54, 8.15, 26.05], [-0.38, 8.11, 24.98]], "largest_force_eV_per_A": 0.053}, "notes_on_the_results": {"warnings": ["The crystals have begun to react or mix, and the values include that. These atoms have lost at least half of their shortest bonds to their own crystal, and are bonded to the other: 2 Ca of Ca₄Bi₂O (from O to As)."]}, "run_times": ["structure search with the learned potential PET-MAD and D3 (234 atoms): 456 s on 16 vCPUs (AMD EPYC).", "r²SCAN+rVV10 potentials and edges of a bulk crystal in our DFT code, 2 runs (2 to 7 atoms): 4 to 9 s each on 16 vCPUs (AMD EPYC, Intel Xeon).", "HSE06 band edges of a bulk crystal in our DFT code, 2 runs (2 to 7 atoms): 6 to 7 s each on 16 vCPUs (AMD EPYC).", "r²SCAN+rVV10 relaxation of a slab in our DFT code, 4 runs (108 to 234 atoms): 89 to 3,717 s each on 16 vCPUs (AMD EPYC).", "r²SCAN+rVV10 single point of a slab in our DFT code, 3 runs (108 to 234 atoms): 42 to 518 s each on 16 vCPUs (AMD EPYC)."]}